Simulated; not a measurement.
{"material": "Pmc2₁ AlInN₂(010) [wurtzite (10-10)] on Pbcm TlF(100)", "family": "junctions of semiconductors and insulators", "design": {"substrate": "TlF", "film": "AlInN2", "fit": 1}, "method": "One abrupt interface between two stoichiometric slabs in vacuum, at 0 K, with the film strained to the substrate. Indices are on the axes of each space group's standard setting. Each crystal was relaxed beforehand in r²SCAN+rVV10 in VASP. The learned potential PET-MAD ranked its faces and endings, and with D3 chose the arrangement, and but for magnetic metals and some other magnets set the film's thinning and inner displacements and each slab's far face, which DFT holds as they are. r²SCAN+rVV10 in our DFT code (PAW, 480 eV, dipole correction) relaxed up to 6 Å on each side of the interface, and the same atoms of each slab alone, for up to three pairs of endings. The values are those of the pair with the highest work of separation less the cost of its two cuts, which is the potential's less what the bare slabs gain in DFT. Band edges are those of the unstrained bulk crystals in HSE06, plus any spin–orbit shift from r²SCAN in VASP, lined up by the atoms' potentials in each slab's middle, and followed to the interface along any field there.", "check_against_measurements": {"summary": "The valence offsets were compared with published measurements on 103 pairs, whatever face was measured, and the conduction offsets on 40, many of them derived from measured gaps. They were 0.91 and 0.93 eV off (root mean square). Half of the valence offsets were within 0.38 eV, but 19 missed by over 1 eV, and the worst by 3.9 eV. Sorted afterwards, those with a face that is said to be made neutral by a partly filled plane, or with a warning of a field, did no better than predicting no change, and those with a gap of over 6 eV were about 1.2 eV off. The work and the dipole are unchecked. About a fifth of the library was added after this comparison: most of its magnets, ordered alloys and semimetals, every crystal of over 24 atoms, and those with Pr, Nd or a noble gas.", "properties": {"valence offset": {"bar": "missed, with a mean error in a change of 0.92 eV, against a bar of 0.35 and 1.76 for predicting no change", "least_change_taken_as_resolved": "0.95 eV"}, "conduction offset": {"bar": "missed, with a mean error in a change of 0.70 eV, against a bar of 0.35 and 1.42 for predicting no change", "least_change_taken_as_resolved": "0.95 eV"}}}, "warnings": ["Under this face, AlInN₂'s ordered cell has planes with unlike shares of In and Al, where a random alloy's are alike. So its bare levels and the values belong to this ordering and ending, and needn't be the alloy's.", "AlInN₂ is a small ordered cell, which stands for a crystal whose mixed atoms are usually disordered. Its gap and band edges may differ from a random one's by a few tenths of an eV.", "Nothing tests how far the two crystals would react in time, or whether this interface could be grown. Other faces, endings or oxygen contents can give very different values."], "substrate": {"formula": "TlF", "space_group": "Pbcm", "lattice_lengths_A": [6.046, 5.356, 5.044], "face": "(100)", "cells_in_the_ending": 1, "outer_planes_before_relaxing": "Tl₂, F₂ at 0.8 Å, F₂ at 2.4 Å", "on_the_relaxed_bare_face": "each element's outermost atom lies at a depth of 0.0 Å for Tl and 0.8 Å for F", "hse06_gap_eV": 3.49, "r2scan_rvv10_gap_without_spin_orbit_coupling_eV": 3.12, "spin_orbit_coupling_included": true, "bare_ionisation_energy_eV": 6.1, "bare_electron_affinity_eV": 2.6}, "film": {"formula": "AlInN2", "space_group": "Pmc2_1", "lattice_lengths_A": [3.288, 5.762, 5.368], "face": "(010)", "cells_in_the_ending": 1, "outer_planes_before_relaxing": "InN, AlN at 1.0 Å, AlN at 2.7 Å", "on_the_relaxed_bare_face": "each element's outermost atom lies at a depth of 0.0 Å for N, 0.1 Å for In and 0.7 Å for Al", "note": "The lattice lengths are the unstrained crystal's, and the bare levels the strained film's.", "hse06_gap_eV": 2.51, "r2scan_rvv10_gap_without_spin_orbit_coupling_eV": 1.75, "spin_orbit_coupling_included": true, "bare_ionisation_energy_eV": 6.04, "bare_electron_affinity_eV": 3.53}, "fit": "3 cells of AlInN₂(010) on 2 of TlF(100), with [001] along [010], in 54.0 Å² and 144 atoms; the film is strained by +2.3% and −0.2% in the plane and −0.7% along its normal", "values": {"valence_offset_eV": 0.79, "conduction_offset_eV": -0.19, "work_of_separation_J_per_m2": 0.57, "shortest_distance_across_A": 2.77, "interface_dipole_eV": 0.73, "alignment": "straddling (type I), with the lower conduction edge in AlInN₂ and the higher valence edge in AlInN₂"}, "standard_errors": {}, "definitions": {"valence_offset_eV": "The film's valence edge less the substrate's.", "conduction_offset_eV": "The film's conduction edge less the substrate's.", "work_of_separation_J_per_m2": "The energy to part the interface into two relaxed slabs, with the film still strained.", "shortest_distance_across_A": "The shortest distance between an atom of the substrate and one of the film.", "interface_dipole_eV": "How far joining raises the film's levels against the substrate's, from where a common vacuum level puts them."}, "search": ["the learned potential PET-MAD, with D3's dispersion, relaxed 32 placings, and has a work of separation of 0.59 J/m² for this one", "TlF ends, before relaxing and in one cell of its face, in Tl₂, F₂ at 0.8 Å, F₂ at 2.4 Å", "AlInN₂ ends, before relaxing and in one cell of its face, in InN, AlN at 1.0 Å, AlN at 2.7 Å", "AlInN₂'s indices are on its ordered cell's axes, and its (010) is the (10-10) face of its parent wurtzite"], "other_endings": [], "bonding": "shortest distance across 2.77 Å (N–Tl, the film's atom first); contacts within 1.17 times their covalent radii and 0.7 Å of both atoms' shortest: In–Tl 5.6 per nm² at 3.04–3.11 Å", "structure": {"cell_A": [[0.0, 5.356, 0.0], [-10.088, 0.0, 0.0], [0.0, 0.0, 51.84]], "symbols": "Tl Tl F F F F Tl Tl Tl Tl F F F F Tl Tl Tl Tl F F F F Tl Tl Tl Tl F F F F Tl Tl Tl Tl F F F F Tl Tl Tl Tl F F F F Tl Tl In N Al N N Al N In In N Al N N Al N In In N Al N N Al N In In N Al N N Al N In In N Al N N Al N In In N Al N N Al N In In N Al N N Al N In In N Al N N Al N In In N Al N N Al N In In N Al N N Al N In In N Al N N Al N In In N Al N N Al N In", "substrate_atoms": 48, "positions_from_the_learned_potential_A": [[-3.78, 2.63, 6.63], [-1.26, 0.07, 6.62], [-3.78, 5.04, 7.39], [-1.26, 3.02, 7.39], [-1.26, 0.34, 9.05], [-3.79, 2.35, 9.05], [-1.26, 2.74, 9.81], [-3.78, 5.29, 9.81], [-3.78, 2.61, 12.72], [-1.26, 0.07, 12.72], [-3.78, 5.02, 13.47], [-1.26, 3.01, 13.47], [-1.26, 0.34, 15.14], [-3.78, 2.34, 15.14], [-1.26, 2.75, 15.89], [-3.78, 5.29, 15.89], [-3.77, 2.61, 18.77], [-1.27, 0.11, 18.83], [-3.77, 4.95, 19.53], [-1.25, 2.99, 19.48], [-1.31, 0.45, 21.26], [-3.76, 2.19, 21.22], [-1.26, 2.8, 21.84], [-3.76, 0.02, 22.17], [-8.82, 2.63, 6.63], [-6.3, 0.07, 6.62], [-8.82, 5.04, 7.39], [-6.3, 3.02, 7.39], [-6.31, 0.34, 9.05], [-8.83, 2.35, 9.05], [-6.31, 2.74, 9.81], [-8.83, 5.29, 9.81], [-8.83, 2.61, 12.72], [-6.3, 0.07, 12.72], [-8.83, 5.02, 13.47], [-6.3, 3.01, 13.47], [-6.3, 0.34, 15.14], [-8.83, 2.34, 15.14], [-6.3, 2.75, 15.89], [-8.83, 5.29, 15.89], [-8.82, 2.64, 18.79], [-6.27, 0.11, 18.84], [-8.81, 5.01, 19.56], [-6.29, 2.99, 19.47], [-6.22, 0.46, 21.25], [-8.81, 2.34, 21.24], [-6.27, 2.81, 21.83], [-8.81, 0.04, 22.11], [-0.36, 0.69, 45.08], [-0.36, 4.0, 45.22], [-2.04, 3.54, 44.47], [-2.04, 1.65, 44.25], [-2.04, 4.34, 42.7], [-2.04, 0.86, 42.5], [-0.36, 1.38, 41.72], [-0.36, 3.57, 41.64], [-0.36, 0.88, 39.61], [-0.36, 4.05, 39.53], [-2.04, 3.54, 38.69], [-2.04, 1.67, 38.55], [-2.04, 4.34, 36.99], [-2.04, 0.87, 36.85], [-0.36, 1.37, 36.01], [-0.36, 3.56, 35.92], [-0.36, 0.88, 33.89], [-0.36, 4.05, 33.81], [-2.04, 3.54, 32.97], [-2.04, 1.67, 32.83], [-2.04, 4.34, 31.27], [-2.04, 0.87, 31.13], [-0.36, 1.37, 30.29], [-0.36, 3.56, 30.2], [-0.37, 0.89, 28.18], [-0.37, 4.05, 28.09], [-2.05, 3.53, 27.29], [-2.05, 1.66, 27.11], [-2.06, 4.33, 25.55], [-2.03, 0.86, 25.36], [-0.35, 1.33, 24.61], [-0.36, 3.41, 24.71], [-3.72, 0.69, 45.08], [-3.72, 4.0, 45.22], [-5.4, 3.54, 44.47], [-5.4, 1.65, 44.25], [-5.4, 4.34, 42.7], [-5.4, 0.86, 42.5], [-3.72, 1.38, 41.72], [-3.72, 3.57, 41.64], [-3.72, 0.88, 39.61], [-3.72, 4.05, 39.53], [-5.4, 3.54, 38.69], [-5.4, 1.67, 38.55], [-5.4, 4.34, 36.99], [-5.4, 0.87, 36.85], [-3.72, 1.37, 36.01], [-3.72, 3.56, 35.92], [-3.72, 0.88, 33.89], [-3.72, 4.05, 33.81], [-5.4, 3.54, 32.97], [-5.4, 1.67, 32.83], [-5.4, 4.34, 31.27], [-5.4, 0.87, 31.13], [-3.72, 1.37, 30.29], [-3.72, 3.56, 30.2], [-3.72, 0.89, 28.18], [-3.72, 4.06, 28.1], [-5.39, 3.53, 27.29], [-5.4, 1.66, 27.11], [-5.39, 4.33, 25.55], [-5.41, 0.86, 25.36], [-3.72, 1.35, 24.55], [-3.73, 3.42, 24.6], [-7.08, 0.69, 45.08], [-7.08, 4.0, 45.22], [-8.76, 3.54, 44.47], [-8.77, 1.65, 44.25], [-8.76, 4.34, 42.7], [-8.76, 0.86, 42.5], [-7.08, 1.38, 41.72], [-7.08, 3.57, 41.64], [-7.08, 0.88, 39.61], [-7.08, 4.05, 39.53], [-8.76, 3.54, 38.69], [-8.76, 1.67, 38.55], [-8.76, 4.34, 36.99], [-8.76, 0.87, 36.85], [-7.08, 1.37, 36.01], [-7.08, 3.56, 35.92], [-7.08, 0.88, 33.89], [-7.08, 4.05, 33.81], [-8.76, 3.54, 32.97], [-8.76, 1.67, 32.83], [-8.76, 4.34, 31.27], [-8.76, 0.87, 31.13], [-7.08, 1.37, 30.29], [-7.08, 3.56, 30.2], [-7.08, 0.89, 28.18], [-7.07, 4.05, 28.09], [-8.77, 3.53, 27.32], [-8.77, 1.66, 27.14], [-8.77, 4.33, 25.58], [-8.76, 0.87, 25.39], [-7.09, 1.33, 24.61], [-7.09, 3.41, 24.72]], "relaxed_positions_A": [[-3.78, 2.63, 6.63], [-1.26, 0.07, 6.62], [-3.78, 5.04, 7.39], [-1.26, 3.02, 7.39], [-1.26, 0.34, 9.05], [-3.79, 2.35, 9.05], [-1.26, 2.74, 9.81], [-3.78, 5.29, 9.81], [-3.78, 2.61, 12.72], [-1.26, 0.07, 12.72], [-3.78, 5.02, 13.47], [-1.26, 3.01, 13.47], [-1.26, 0.34, 15.14], [-3.78, 2.34, 15.14], [-1.26, 2.75, 15.89], [-3.78, 5.29, 15.89], [-3.77, 2.62, 18.76], [-1.27, 0.11, 18.82], [-3.77, 4.94, 19.58], [-1.25, 2.99, 19.49], [-1.32, 0.49, 21.24], [-3.77, 2.16, 21.21], [-1.26, 2.82, 21.83], [-3.76, -0.0, 22.15], [-8.82, 2.63, 6.63], [-6.3, 0.07, 6.62], [-8.82, 5.04, 7.39], [-6.3, 3.02, 7.39], [-6.31, 0.34, 9.05], [-8.83, 2.35, 9.05], [-6.31, 2.74, 9.81], [-8.83, 5.29, 9.81], [-8.83, 2.61, 12.72], [-6.3, 0.07, 12.72], [-8.83, 5.02, 13.47], [-6.3, 3.01, 13.47], [-6.3, 0.34, 15.14], [-8.83, 2.34, 15.14], [-6.3, 2.75, 15.89], [-8.83, 5.29, 15.89], [-8.82, 2.65, 18.77], [-6.27, 0.11, 18.82], [-8.81, 5.02, 19.56], [-6.29, 2.99, 19.49], [-6.21, 0.5, 21.24], [-8.81, 2.33, 21.22], [-6.27, 2.82, 21.83], [-8.81, 0.05, 22.09], [-0.36, 0.68, 45.08], [-0.36, 3.99, 45.22], [-2.04, 3.53, 44.48], [-2.04, 1.64, 44.26], [-2.04, 4.33, 42.71], [-2.04, 0.85, 42.51], [-0.36, 1.37, 41.73], [-0.36, 3.56, 41.65], [-0.36, 0.87, 39.62], [-0.36, 4.04, 39.53], [-2.04, 3.54, 38.7], [-2.04, 1.66, 38.56], [-2.04, 4.33, 36.99], [-2.04, 0.86, 36.85], [-0.36, 1.36, 36.02], [-0.36, 3.55, 35.93], [-0.36, 0.87, 33.9], [-0.36, 4.04, 33.81], [-2.04, 3.54, 32.98], [-2.04, 1.66, 32.84], [-2.04, 4.33, 31.28], [-2.04, 0.86, 31.13], [-0.36, 1.36, 30.3], [-0.36, 3.55, 30.21], [-0.37, 0.88, 28.17], [-0.37, 4.04, 28.1], [-2.05, 3.53, 27.28], [-2.05, 1.66, 27.11], [-2.06, 4.33, 25.55], [-2.04, 0.87, 25.35], [-0.35, 1.32, 24.62], [-0.36, 3.41, 24.69], [-3.72, 0.68, 45.08], [-3.72, 3.99, 45.22], [-5.4, 3.53, 44.48], [-5.41, 1.64, 44.26], [-5.41, 4.33, 42.71], [-5.4, 0.85, 42.51], [-3.72, 1.37, 41.73], [-3.72, 3.56, 41.65], [-3.72, 0.87, 39.62], [-3.72, 4.04, 39.53], [-5.4, 3.54, 38.7], [-5.4, 1.66, 38.56], [-5.4, 4.33, 36.99], [-5.4, 0.86, 36.85], [-3.72, 1.36, 36.02], [-3.72, 3.55, 35.93], [-3.72, 0.87, 33.9], [-3.72, 4.04, 33.81], [-5.4, 3.54, 32.98], [-5.4, 1.66, 32.84], [-5.4, 4.33, 31.28], [-5.4, 0.86, 31.13], [-3.72, 1.36, 30.3], [-3.72, 3.55, 30.21], [-3.72, 0.88, 28.17], [-3.72, 4.05, 28.1], [-5.39, 3.53, 27.28], [-5.4, 1.66, 27.12], [-5.39, 4.33, 25.55], [-5.41, 0.87, 25.36], [-3.72, 1.36, 24.56], [-3.72, 3.44, 24.59], [-7.09, 0.68, 45.08], [-7.09, 3.99, 45.22], [-8.77, 3.53, 44.48], [-8.77, 1.64, 44.26], [-8.77, 4.33, 42.71], [-8.77, 0.85, 42.51], [-7.09, 1.37, 41.73], [-7.09, 3.56, 41.65], [-7.09, 0.87, 39.62], [-7.09, 4.04, 39.53], [-8.77, 3.54, 38.7], [-8.77, 1.66, 38.56], [-8.77, 4.33, 36.99], [-8.77, 0.86, 36.85], [-7.08, 1.36, 36.02], [-7.09, 3.55, 35.93], [-7.09, 0.87, 33.9], [-7.09, 4.04, 33.81], [-8.77, 3.54, 32.98], [-8.77, 1.66, 32.84], [-8.77, 4.33, 31.28], [-8.77, 0.86, 31.13], [-7.08, 1.36, 30.3], [-7.09, 3.55, 30.21], [-7.08, 0.88, 28.17], [-7.08, 4.04, 28.1], [-8.77, 3.53, 27.31], [-8.77, 1.65, 27.15], [-8.77, 4.32, 25.58], [-8.77, 0.86, 25.39], [-7.1, 1.32, 24.63], [-7.08, 3.41, 24.69]], "largest_force_eV_per_A": 0.066}, "run_times": ["structure search with the learned potential PET-MAD and D3 (144 atoms): 211 s on 16 vCPUs (AMD EPYC).", "r²SCAN+rVV10 potentials and edges of a bulk crystal in our DFT code, 2 runs (8 atoms): 4 to 5 s each on 16 vCPUs (AMD EPYC).", "HSE06 band edges of a bulk crystal in our DFT code, 2 runs (8 atoms): 8 to 9 s each on 16 vCPUs (AMD EPYC).", "r²SCAN+rVV10 relaxation of a slab in our DFT code, 3 runs (48 to 144 atoms): 19 to 191 s each on 16 vCPUs (AMD EPYC).", "r²SCAN+rVV10 single point of a slab in our DFT code, 3 runs (48 to 144 atoms): 12 to 133 s each on 16 vCPUs (AMD EPYC)."]}